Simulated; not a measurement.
{"series": "Adsorption of SiMe3Cl on amorphous HfO₂", "what_changes": "how the surface is ended", "about": "These values are gathered from the members' own records, and the series may have further members that aren't given here. A pair of members is compared in the methods that have both. The methods disagree on it if two put it in opposite orders, each by more than any stated margin, and it's otherwise too close to tell if one is within that margin. Signs are counted likewise. A percentage is null where the mean size is within the margin. Agreement between methods doesn't show that they're right.", "quantities": [{"quantity": "adsorption energy, in eV", "methods_and_checks": ["Plane-wave PAW DFT, with one adsorbate in a periodic slab's cell. A learned potential proposed the poses, r²SCAN+rVV10 relaxed the best, and the other functionals took its lowest structure, which they relaxed again on metals and left as it was elsewhere, so another form may be lower in them. Each value is for the lowest structure found in which the adsorbate stays whole, counted from the clean slab and the free adsorbate, and is negative for binding. A member that reacted in every start, or in effect in its lowest structure, is missing. Reactions weren't searched for and no barrier was calculated, so a member with no remark on a lower product may be only metastable too. Members can also differ in their cell, as each one's coverage shows, and unlike surfaces in their slab's thickness and in how fully they're ended."], "members": [{"member": "bare amorphous HfO₂", "note": "0.8 per nm²; Cl bonded to the surface's Hf at 2.67 Å; the search also met a lower product of a reaction, at -3.01 eV in r²SCAN+rVV10; its class is unchecked against measurements", "r²SCAN+rVV10": -1.08, "rev-vdW-DF2": -0.94, "RPBE-D3": -0.88, "HSE06-D3": -1.22, "ωB97M-V": -1.14}, {"member": "amorphous HfO₂ with 6.7 F per nm²", "note": "0.8 per nm²; Cl bonded to the surface's Hf at 2.87 Å, reaching below the outermost atoms; counted from a metastable form of the clean slab; its class is unchecked against measurements", "r²SCAN+rVV10": -0.97, "rev-vdW-DF2": -0.81, "RPBE-D3": -0.87, "HSE06-D3": -1.12, "ωB97M-V": -1.03}, {"member": "amorphous HfO₂ with 6.7 OH per nm²", "note": "0.8 per nm²; Cl bonded to the surface's Hf at 3.07 Å, reaching below the outermost atoms; its class is unchecked against measurements", "r²SCAN+rVV10": -0.86, "rev-vdW-DF2": -0.72, "RPBE-D3": -0.82, "HSE06-D3": -1.03, "ωB97M-V": -0.94}], "agreement": {"margin": 0.05, "all methods": {"on_each_member's_sign": {"agree": 3, "disagree": 0}, "on_each_pair's_order": {"agree": 1, "disagree": 0, "too_close_to_tell": 2}}, "rev-vdW-DF2 against r²SCAN+rVV10": {"on_each_member's_sign": {"agree": 3, "disagree": 0}, "on_each_pair's_order": {"agree": 3, "disagree": 0}, "mean_difference": 0.147, "mean_absolute_difference_as_percent_of_the_mean_size": 15.1, "mean_absolute_difference_in_changes_between_members_as_percent_of_their_mean_size": 9.1}, "RPBE-D3 against r²SCAN+rVV10": {"on_each_member's_sign": {"agree": 3, "disagree": 0}, "on_each_pair's_order": {"agree": 1, "disagree": 0, "too_close_to_tell": 2}, "mean_difference": 0.113, "mean_absolute_difference_as_percent_of_the_mean_size": 11.7, "mean_absolute_difference_in_changes_between_members_as_percent_of_their_mean_size": 72.7}, "HSE06-D3 against r²SCAN+rVV10": {"on_each_member's_sign": {"agree": 3, "disagree": 0}, "on_each_pair's_order": {"agree": 3, "disagree": 0}, "mean_difference": -0.153, "mean_absolute_difference_as_percent_of_the_mean_size": 15.8, "mean_absolute_difference_in_changes_between_members_as_percent_of_their_mean_size": 13.6}, "ωB97M-V against r²SCAN+rVV10": {"on_each_member's_sign": {"agree": 3, "disagree": 0}, "on_each_pair's_order": {"agree": 3, "disagree": 0}, "mean_difference": -0.0667, "mean_absolute_difference_as_percent_of_the_mean_size": 6.9, "mean_absolute_difference_in_changes_between_members_as_percent_of_their_mean_size": 9.1}}}]}